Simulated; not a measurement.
{"material": "P-6m2 TaN(10-11) on P2₁/m In₆S₇(001)", "family": "metals on semiconductors and insulators", "design": {"substrate": "In6S7", "film": "TaN P-6m2", "fit": 1}, "method": "One abrupt interface between two stoichiometric slabs in vacuum, at 0 K, with the film strained to the substrate. Indices are on the axes of each space group's standard setting. Each crystal was relaxed beforehand in r²SCAN+rVV10 in VASP. The learned potential PET-MAD ranked its faces and endings, and with D3 chose the arrangement, and but for magnetic metals and some other magnets set the film's thinning and inner displacements and each slab's far face, which DFT holds as they are. r²SCAN+rVV10 in our DFT code (PAW, 480 eV, dipole correction) relaxed up to 6 Å on each side of the interface, and the same atoms of each slab alone, for up to three pairs of endings. The values are those of the pair with the highest work of separation less the cost of its two cuts, which is the potential's less what the bare slabs gain in DFT. Band edges are those of the unstrained bulk crystals in HSE06, plus any spin–orbit shift from r²SCAN in VASP, lined up by the atoms' potentials in each slab's middle, and followed to the interface along any field there.", "check_against_measurements": {"summary": "The barriers were compared with published measurements on 249 pairs, whatever face was measured and with a pair's two barriers related by its measured gap, and were 0.45 eV off for electrons and 0.53 for holes (root mean square), with the largest misses on wide gaps. Their differences between two substrates under one metal beat predicting none, though for electrons only narrowly without the gaps of over 5 eV, but those between two metals on one substrate didn't: they were 0.44 eV off against 0.38, though 70% of those measured at 0.2 eV or more had the right sign. The works were compared with those of 62 pairs, mostly from liquid drops on ceramics or glass and then raised by 28% (the median by which the solid metals' calculated surface energies exceed their liquids' measured surface tensions), and were 0.76 J/m² too high on average, most of all on nitrides, SiC and diamond, and their differences were worse than predicting none (1.04 against 0.54 J/m²). The dipole is unchecked. Where two metals' barriers were calculated to differ by 0.65 eV or more, the measured difference was typically a third of that, so a ranking of metals is the calculation's, and may not hold in real contacts. The 25 electron barriers that were calculated at 0.6 eV or less, with 1.5 eV or more for holes, were 0.5 eV too low on average. About a fifth of the library was added after this comparison: most of its magnets, ordered alloys and semimetals, every crystal of over 24 atoms, and those with Pr, Nd or a noble gas. Eleven electron barriers with those metals, seven of them Cr's, were then 0.77 eV off, or 0.43 without Cr on BN, which was 2.2 eV too low. Three more were stopped unfinished.", "properties": {"electron barrier": {"bar": "missed, with an error in a change of substrate of 0.63 eV, against a bar of 0.40 and 1.31 for predicting no change", "least_change_taken_as_resolved": "0.65 eV"}, "hole barrier": {"bar": "missed, with an error in a change of substrate of 0.80 eV, against a bar of 0.40 and 1.71 for predicting no change", "least_change_taken_as_resolved": "0.8 eV"}}, "failed": {"a barrier's change between two metals on one substrate": "an error of 0.44 eV, against a bar of 0.40 and 0.38 for predicting no change", "work of separation": "an error in a change of 1.04 J/m², against a bar of 0.45 and 0.54 for predicting no change"}}, "known_limit": "Against measurements of liquid metals on crystals with a gap, this method's works of separation did worse than predicting no change. They are those of ideal, clean faces, and can be many times the measured ones, above all on diamond, SiC and nitrides.", "warnings": ["Only those faces of In₆S₇ that have small cells were tried, so it may have one of lower energy.", "Nothing tests how far the two crystals would react in time, or whether this interface could be grown. Other faces, endings or oxygen contents can give very different values."], "caution": "Some of these results are doubtful; see the notes after them.", "substrate": {"formula": "In6S7", "space_group": "P2_1/m", "lattice_lengths_A": [9.13, 3.886, 17.212], "face": "(001)", "cells_in_the_ending": 1, "outer_planes_before_relaxing": "S, In at 0.9 Å, S at 1.6 Å, In at 2.1 Å (the cut goes through a plane of S₂, and leaves it partly filled, with S)", "on_the_relaxed_bare_face": "each element's outermost atom lies at a depth of 0.0 Å for S and 1.0 Å for In", "hse06_gap_eV": 0.71, "r2scan_rvv10_gap_without_spin_orbit_coupling_eV": 0.34, "spin_orbit_coupling_included": true, "bare_ionisation_energy_eV": 5.51, "bare_electron_affinity_eV": 4.81}, "film": {"formula": "TaN", "space_group": "P-6m2", "lattice_lengths_A": [2.931, 2.931, 2.881], "face": "(10-11)", "cells_in_the_ending": 1, "outer_planes_before_relaxing": "Ta, N at 0.3 Å, Ta at 1.9 Å, N at 2.2 Å", "on_the_relaxed_bare_face": "each element's outermost atom lies at a depth of 0.0 Å for Ta and 0.3 Å for N", "note": "The lattice lengths are the unstrained crystal's, and the bare levels the strained film's.", "bare_work_function_eV": 3.92}, "fit": "6 cells of TaN(10-11) on 2 of In₆S₇(001), with [10-1-2] along [010], in 71.0 Å² and 188 atoms; the film is strained by +3.9% and +1.2% in the plane and −0.9% along its normal", "values": {"electron_barrier_eV": -0.05, "hole_barrier_eV": 0.75, "work_of_separation_J_per_m2": 2.9, "shortest_distance_across_A": 2.4, "interface_dipole_eV": -0.84}, "standard_errors": {"electron_barrier_eV": 0.2, "hole_barrier_eV": 0.2, "interface_dipole_eV": 0.2}, "definitions": {"electron_barrier_eV": "The substrate's conduction edge less the Fermi level.", "hole_barrier_eV": "The Fermi level less the substrate's valence edge.", "work_of_separation_J_per_m2": "The energy to part the interface into two relaxed slabs, with the film still strained.", "shortest_distance_across_A": "The shortest distance between an atom of the substrate and one of the film.", "interface_dipole_eV": "How far joining raises the film's levels against the substrate's, from where a common vacuum level puts them.", "standard_errors": "Rough allowances for tied endings, a field in a slab, charge in r²SCAN's bands or a semimetal's gap on the k-mesh. They aren't statistical, and leave out the method's own error."}, "search": ["the learned potential PET-MAD, with D3's dispersion, relaxed 32 placings, and has a work of separation of 2.74 J/m² for this one", "In₆S₇ ends, before relaxing and in one cell of its face, in S, In at 0.9 Å, S at 1.6 Å, In at 2.1 Å (the cut goes through a plane of S₂, and leaves it partly filled, with S)", "TaN ends, before relaxing and in one cell of its face, in Ta, N at 0.3 Å, Ta at 1.9 Å, N at 2.2 Å"], "other_endings": [], "bonding": "shortest distance across 2.40 Å (Ta–S, the film's atom first); contacts within 1.17 times their covalent radii and 0.7 Å of both atoms' shortest: Ta–S 11.3 per nm² at 2.40–2.58 Å, Ta–In 5.6 per nm² at 3.01–3.14 Å", "structure": {"cell_A": [[7.772, 0.0, 0.0], [0.0, 9.13, 0.0], [0.0, 0.0, 60.48]], "symbols": "S In S In S In S In S In S S In In S S In S In S In S In S In S S In S In S In S In S In S S In In S S In S In S In S In S In S S In S In S In S In S In S S In In S S In S In S In S In S In S S In S In S In S In S In S S In In S S In S In S In S In S In S N Ta N Ta N Ta N Ta N Ta N Ta N Ta N Ta N Ta N Ta N Ta N Ta N Ta N Ta N Ta N Ta N Ta N Ta N Ta N Ta N Ta N Ta N Ta N Ta N Ta N Ta N Ta N Ta N Ta N Ta N Ta N Ta N Ta N Ta N Ta N Ta N Ta N Ta N Ta N Ta N Ta N Ta", "substrate_atoms": 104, "positions_from_the_learned_potential_A": [[2.91, 2.04, 7.07], [0.97, 0.6, 8.1], [2.91, 8.0, 8.29], [2.91, 3.39, 9.2], [0.97, 2.06, 10.22], [2.91, 6.07, 9.91], [0.97, 6.82, 11.39], [2.93, 0.19, 11.76], [2.91, 3.96, 12.76], [0.97, 5.42, 13.6], [0.97, 1.02, 13.83], [2.91, 7.01, 14.81], [2.91, 2.48, 14.83], [0.97, 8.68, 15.89], [0.97, 4.15, 15.91], [2.91, 1.0, 16.89], [2.91, 5.74, 17.12], [0.97, 7.19, 17.96], [0.97, 1.53, 19.15], [2.91, 4.17, 19.19], [0.97, 5.01, 20.6], [2.91, 8.97, 20.82], [0.97, 7.53, 21.73], [0.97, 2.98, 22.25], [2.91, 1.3, 23.0], [2.91, 5.83, 23.68], [0.97, 8.88, 23.88], [0.97, 4.28, 24.57], [2.91, 2.59, 25.31], [2.91, 7.18, 25.83], [0.97, 5.73, 26.74], [2.91, 0.56, 26.96], [0.97, 1.4, 28.38], [2.91, 4.05, 28.41], [2.91, 7.52, 29.61], [0.97, 8.97, 30.45], [0.97, 4.58, 30.68], [2.91, 1.43, 31.66], [2.91, 6.03, 31.67], [0.97, 3.1, 32.73], [0.97, 7.7, 32.75], [2.91, 4.55, 33.73], [2.91, 0.16, 33.96], [0.97, 1.61, 34.8], [1.02, 5.9, 35.47], [2.95, 7.93, 36.21], [0.98, 8.77, 37.49], [2.85, 3.99, 37.14], [0.97, 2.38, 37.47], [0.27, 8.03, 39.95], [2.32, 5.16, 39.45], [0.23, 2.04, 40.08], [6.79, 2.04, 7.07], [4.85, 0.6, 8.1], [6.79, 8.0, 8.29], [6.8, 3.39, 9.2], [4.85, 2.06, 10.22], [6.8, 6.07, 9.91], [4.85, 6.82, 11.39], [6.81, 0.19, 11.76], [6.8, 3.96, 12.76], [4.86, 5.42, 13.6], [4.86, 1.02, 13.83], [6.8, 7.01, 14.81], [6.8, 2.48, 14.83], [4.86, 8.68, 15.89], [4.86, 4.15, 15.91], [6.8, 1.0, 16.89], [6.8, 5.74, 17.12], [4.86, 7.19, 17.96], [4.86, 1.53, 19.15], [6.8, 4.17, 19.19], [4.86, 5.01, 20.6], [6.8, 8.97, 20.82], [4.86, 7.53, 21.73], [4.86, 2.98, 22.25], [6.8, 1.3, 23.0], [6.8, 5.83, 23.68], [4.86, 8.88, 23.88], [4.86, 4.28, 24.57], [6.8, 2.59, 25.31], [6.8, 7.18, 25.83], [4.86, 5.73, 26.74], [6.8, 0.56, 26.96], [4.86, 1.4, 28.38], [6.8, 4.05, 28.41], [6.8, 7.52, 29.61], [4.86, 8.97, 30.45], [4.86, 4.58, 30.68], [6.8, 1.43, 31.66], [6.8, 6.03, 31.67], [4.86, 3.1, 32.73], [4.86, 7.7, 32.75], [6.8, 4.55, 33.73], [6.8, 0.16, 33.96], [4.86, 1.61, 34.8], [4.89, 5.91, 35.65], [6.79, 7.93, 36.17], [5.48, 0.35, 39.39], [6.81, 4.06, 37.31], [4.85, 2.27, 37.37], [4.45, 6.58, 39.94], [6.84, 4.8, 39.72], [4.27, 3.32, 40.09], [7.68, 4.98, 53.41], [6.22, 3.46, 53.15], [5.61, 4.98, 51.61], [0.06, 4.98, 51.3], [7.3, 3.46, 49.7], [5.65, 4.98, 49.41], [5.12, 3.46, 47.85], [7.35, 3.45, 47.53], [6.84, 4.98, 45.99], [5.17, 3.46, 45.66], [0.78, 3.45, 44.12], [6.88, 4.98, 43.77], [6.38, 3.44, 42.37], [4.69, 1.89, 41.96], [3.79, 6.5, 53.41], [2.34, 4.98, 53.15], [1.72, 6.5, 51.61], [3.94, 6.5, 51.3], [3.41, 4.98, 49.7], [1.77, 6.5, 49.41], [1.24, 4.98, 47.85], [3.47, 4.98, 47.53], [2.95, 6.5, 45.98], [1.29, 4.98, 45.65], [4.66, 4.98, 44.1], [2.98, 6.49, 43.73], [2.49, 4.96, 42.3], [0.79, 3.47, 41.93], [7.68, 8.02, 53.41], [6.22, 6.5, 53.15], [5.61, 8.02, 51.61], [0.06, 8.02, 51.3], [7.3, 6.5, 49.7], [5.65, 8.02, 49.41], [5.12, 6.5, 47.85], [7.35, 6.5, 47.53], [6.84, 8.02, 45.98], [5.17, 6.5, 45.65], [0.78, 6.5, 44.07], [6.88, 8.02, 43.76], [6.38, 6.51, 42.32], [4.75, 4.97, 41.88], [3.79, 0.41, 53.41], [2.34, 8.02, 53.15], [1.72, 0.41, 51.61], [3.94, 0.42, 51.3], [3.41, 8.02, 49.7], [1.77, 0.41, 49.41], [1.24, 8.02, 47.85], [3.47, 8.02, 47.53], [2.95, 0.41, 45.99], [1.29, 8.01, 45.65], [4.66, 8.01, 44.1], [2.98, 0.39, 43.75], [2.5, 8.01, 42.25], [0.78, 6.46, 41.82], [7.68, 1.94, 53.41], [6.22, 0.42, 53.15], [5.61, 1.94, 51.61], [0.06, 1.94, 51.3], [7.3, 0.41, 49.7], [5.65, 1.94, 49.41], [5.12, 0.41, 47.85], [7.35, 0.41, 47.53], [6.84, 1.93, 45.99], [5.17, 0.4, 45.66], [0.78, 0.4, 44.09], [6.88, 1.92, 43.78], [6.36, 0.41, 42.35], [4.7, 8.04, 41.89], [3.79, 3.46, 53.41], [2.34, 1.94, 53.15], [1.72, 3.46, 51.61], [3.94, 3.46, 51.3], [3.41, 1.93, 49.7], [1.77, 3.46, 49.41], [1.24, 1.93, 47.85], [3.47, 1.93, 47.53], [2.95, 3.45, 45.99], [1.29, 1.93, 45.66], [4.66, 1.93, 44.13], [2.99, 3.45, 43.76], [2.49, 1.92, 42.31], [0.82, 0.42, 41.85]], "relaxed_positions_A": [[2.91, 2.04, 7.07], [0.97, 0.6, 8.1], [2.91, 8.0, 8.29], [2.91, 3.39, 9.2], [0.97, 2.06, 10.22], [2.91, 6.07, 9.91], [0.97, 6.82, 11.39], [2.93, 0.19, 11.76], [2.91, 3.96, 12.76], [0.97, 5.42, 13.6], [0.97, 1.02, 13.83], [2.91, 7.01, 14.81], [2.91, 2.48, 14.83], [0.97, 8.68, 15.89], [0.97, 4.15, 15.91], [2.91, 1.0, 16.89], [2.91, 5.74, 17.12], [0.97, 7.19, 17.96], [0.97, 1.53, 19.15], [2.91, 4.17, 19.19], [0.97, 5.01, 20.6], [2.91, 8.97, 20.82], [0.97, 7.53, 21.73], [0.97, 2.98, 22.25], [2.91, 1.3, 23.0], [2.91, 5.83, 23.68], [0.97, 8.88, 23.88], [0.97, 4.28, 24.57], [2.91, 2.59, 25.31], [2.91, 7.18, 25.83], [0.97, 5.73, 26.74], [2.91, 0.56, 26.96], [0.97, 1.4, 28.38], [2.91, 4.05, 28.41], [2.91, 7.52, 29.61], [0.97, 8.97, 30.45], [0.97, 4.58, 30.68], [2.91, 1.43, 31.66], [2.91, 6.03, 31.67], [0.97, 3.1, 32.73], [0.97, 7.7, 32.75], [2.91, 4.55, 33.73], [2.91, 0.16, 33.96], [0.97, 1.61, 34.8], [1.01, 5.92, 35.44], [2.96, 7.97, 36.22], [0.97, 8.8, 37.5], [2.92, 3.94, 37.04], [1.01, 2.41, 37.49], [0.27, 8.01, 39.97], [2.38, 5.22, 39.32], [0.26, 2.1, 40.12], [6.79, 2.04, 7.07], [4.85, 0.6, 8.1], [6.79, 8.0, 8.29], [6.8, 3.39, 9.2], [4.85, 2.06, 10.22], [6.8, 6.07, 9.91], [4.85, 6.82, 11.39], [6.81, 0.19, 11.76], [6.8, 3.96, 12.76], [4.86, 5.42, 13.6], [4.86, 1.02, 13.83], [6.8, 7.01, 14.81], [6.8, 2.48, 14.83], [4.86, 8.68, 15.89], [4.86, 4.15, 15.91], [6.8, 1.0, 16.89], [6.8, 5.74, 17.12], [4.86, 7.19, 17.96], [4.86, 1.53, 19.15], [6.8, 4.17, 19.19], [4.86, 5.01, 20.6], [6.8, 8.97, 20.82], [4.86, 7.53, 21.73], [4.86, 2.98, 22.25], [6.8, 1.3, 23.0], [6.8, 5.83, 23.68], [4.86, 8.88, 23.88], [4.86, 4.28, 24.57], [6.8, 2.59, 25.31], [6.8, 7.18, 25.83], [4.86, 5.73, 26.74], [6.8, 0.56, 26.96], [4.86, 1.4, 28.38], [6.8, 4.05, 28.41], [6.8, 7.52, 29.61], [4.86, 8.97, 30.45], [4.86, 4.58, 30.68], [6.8, 1.43, 31.66], [6.8, 6.03, 31.67], [4.86, 3.1, 32.73], [4.86, 7.7, 32.75], [6.8, 4.55, 33.73], [6.8, 0.16, 33.96], [4.86, 1.61, 34.8], [4.87, 5.91, 35.67], [6.79, 7.95, 36.16], [5.37, 0.36, 39.4], [6.85, 4.08, 37.34], [4.89, 2.29, 37.38], [4.52, 6.6, 39.94], [6.92, 4.83, 39.77], [4.34, 3.33, 40.1], [7.68, 4.99, 53.47], [6.22, 3.47, 53.21], [5.61, 4.99, 51.67], [0.06, 4.99, 51.36], [7.3, 3.46, 49.76], [5.65, 4.99, 49.47], [5.13, 3.46, 47.91], [7.35, 3.46, 47.59], [6.83, 4.99, 46.04], [5.16, 3.46, 45.72], [0.76, 3.46, 44.15], [6.86, 5.0, 43.84], [6.35, 3.48, 42.41], [4.65, 1.9, 42.01], [3.79, 6.51, 53.47], [2.34, 4.99, 53.21], [1.72, 6.51, 51.67], [3.95, 6.51, 51.36], [3.41, 4.99, 49.76], [1.77, 6.51, 49.47], [1.24, 4.98, 47.91], [3.47, 4.98, 47.59], [2.94, 6.51, 46.02], [1.28, 4.99, 45.72], [4.63, 4.99, 44.14], [2.96, 6.51, 43.8], [2.47, 4.98, 42.32], [0.76, 3.5, 42.0], [7.68, 8.03, 53.47], [6.22, 6.51, 53.21], [5.61, 8.03, 51.67], [0.06, 8.03, 51.36], [7.3, 6.51, 49.76], [5.65, 8.03, 49.47], [5.13, 6.51, 47.91], [7.35, 6.51, 47.59], [6.82, 8.03, 46.02], [5.15, 6.51, 45.71], [0.76, 6.51, 44.12], [6.86, 8.03, 43.82], [6.37, 6.51, 42.38], [4.72, 4.99, 41.96], [3.79, 0.42, 53.47], [2.34, 8.03, 53.21], [1.72, 0.42, 51.67], [3.95, 0.42, 51.36], [3.41, 8.03, 49.76], [1.77, 0.42, 49.47], [1.24, 8.03, 47.91], [3.47, 8.03, 47.59], [2.94, 0.42, 46.03], [1.27, 8.03, 45.71], [4.64, 8.02, 44.13], [2.96, 0.41, 43.82], [2.48, 8.03, 42.31], [0.75, 6.47, 41.92], [7.68, 1.94, 53.47], [6.22, 0.42, 53.21], [5.61, 1.94, 51.67], [0.06, 1.94, 51.36], [7.3, 0.42, 49.76], [5.65, 1.94, 49.47], [5.13, 0.42, 47.91], [7.35, 0.42, 47.59], [6.83, 1.94, 46.03], [5.16, 0.42, 45.72], [0.75, 0.41, 44.13], [6.86, 1.94, 43.83], [6.37, 0.43, 42.37], [4.66, 8.07, 41.96], [3.79, 3.46, 53.47], [2.34, 1.95, 53.21], [1.72, 3.47, 51.67], [3.95, 3.47, 51.36], [3.41, 1.94, 49.76], [1.77, 3.46, 49.47], [1.24, 1.94, 47.91], [3.47, 1.94, 47.59], [2.94, 3.46, 46.03], [1.28, 1.94, 45.72], [4.64, 1.94, 44.16], [2.97, 3.46, 43.82], [2.47, 1.92, 42.36], [0.8, 0.43, 41.91]], "largest_force_eV_per_A": 0.022}, "notes_on_the_results": {"warnings": ["In₆S₇'s bare levels, and so the dipole, are those of its partly filled plane, and may be far from a real surface's. So may the line-up, where the crystals hardly bond.", "The Fermi level has reached r²SCAN's own conduction band, whose carriers hold it back, so the barriers are less sure. The edges are read just behind the relaxed atoms.", "A negative barrier's size isn't reliable, since the edges were corrected after the charge had settled, and the k-mesh misses the band's extremum. It means that there is little or no barrier, and that the other is about the gap.", "The joined cell has rearranged, moving an atom of In in In₆S₇ by 2.2 Å, and another search could end elsewhere."]}, "run_times": ["structure search with the learned potential PET-MAD and D3 (188 atoms): 399 s on 16 vCPUs (Intel Xeon).", "r²SCAN+rVV10 potentials and edges of a bulk crystal in our DFT code (26 atoms): 20 s on 16 vCPUs (AMD EPYC).", "HSE06 band edges of a bulk crystal in our DFT code (26 atoms): 10 s on 60 vCPUs (AMD EPYC).", "r²SCAN+rVV10 relaxation of a slab in our DFT code, 3 runs (84 to 188 atoms): 100 to 541 s each on 16 vCPUs (AMD EPYC, Intel Xeon).", "r²SCAN+rVV10 single point of a slab in our DFT code (188 atoms): 566 s on 60 vCPUs (Intel Xeon).", "r²SCAN+rVV10 single point of a slab in our DFT code, 2 runs (84 to 104 atoms): 83 to 155 s each on 16 vCPUs (AMD EPYC, Intel Xeon)."]}